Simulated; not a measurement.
{"series": "incorporation of an adatom, as the crystal changes (dopant: Be; its sublattice: cation sites; face: (10-10); cover: none)", "what_changes": "the crystal", "about": "These values are gathered from the members' own records, and the series may have further members that aren't given here. A pair of members is compared in the methods that have both. The methods disagree on it if two put it in opposite orders, each by more than any stated margin, and it's otherwise too close to tell if one is within that margin. Signs are counted likewise. A percentage is null where the mean size is within the margin. Agreement between methods doesn't show that they're right.", "quantities": [{"quantity": "the incorporation energy, in eV", "methods_and_checks": ["Plane-wave PAW DFT on slabs in the DFT code, with no zero-point terms. A learned potential proposed the structures, r²SCAN+rVV10 converged them, and any other method is a single point on those. This sort of energy hasn't been checked against measurements. RPBE has no dispersion term, so can put a state that dispersion binds, as it does a large adsorbed molecule, far too high. The methods' agreement is therefore also counted without it."], "members": [{"member": "AlN", "r²SCAN+rVV10": -0.52, "HSE06-D3(BJ)": -0.55, "rev-vdW-DF2": -0.76, "RPBE": -0.77, "ωB97M-V": -0.74}, {"member": "GaN", "r²SCAN+rVV10": -1.86, "HSE06-D3(BJ)": -2.0, "rev-vdW-DF2": -2.16, "RPBE": -2.25, "ωB97M-V": -2.09}, {"member": "InN", "note": "Its own record lists a doubt. The program warned of one of its states in HSE06-D3(BJ).", "r²SCAN+rVV10": -1.5, "HSE06-D3(BJ)": -1.79, "rev-vdW-DF2": -1.58, "RPBE": -1.77}], "agreement": {"margin": 0.03, "all methods but RPBE": {"on_each_member's_sign": {"agree": 3, "disagree": 0}, "on_each_pair's_order": {"agree": 3, "disagree": 0}}, "all methods": {"on_each_member's_sign": {"agree": 3, "disagree": 0}, "on_each_pair's_order": {"agree": 3, "disagree": 0}}, "HSE06-D3(BJ) against r²SCAN+rVV10": {"on_each_member's_sign": {"agree": 3, "disagree": 0}, "on_each_pair's_order": {"agree": 3, "disagree": 0}, "mean_difference": -0.153, "mean_absolute_difference_as_percent_of_the_mean_size": 11.9, "mean_absolute_difference_in_changes_between_members_as_percent_of_their_mean_size": 19.4}, "rev-vdW-DF2 against r²SCAN+rVV10": {"on_each_member's_sign": {"agree": 3, "disagree": 0}, "on_each_pair's_order": {"agree": 3, "disagree": 0}, "mean_difference": -0.207, "mean_absolute_difference_as_percent_of_the_mean_size": 16.0, "mean_absolute_difference_in_changes_between_members_as_percent_of_their_mean_size": 16.4}, "ωB97M-V against r²SCAN+rVV10": {"on_each_member's_sign": {"agree": 2, "disagree": 0}, "on_each_pair's_order": {"agree": 1, "disagree": 0}, "mean_difference": -0.225, "mean_absolute_difference_as_percent_of_the_mean_size": 18.9, "mean_absolute_difference_in_changes_between_members_as_percent_of_their_mean_size": 0.7}, "RPBE against r²SCAN+rVV10": {"on_each_member's_sign": {"agree": 3, "disagree": 0}, "on_each_pair's_order": {"agree": 3, "disagree": 0}, "mean_difference": -0.303, "mean_absolute_difference_as_percent_of_the_mean_size": 23.5, "mean_absolute_difference_in_changes_between_members_as_percent_of_their_mean_size": 10.4}}}]}